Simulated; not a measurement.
{"material": "Fd-3m HfMo₂(110) on C2/m Zn₂V₂O₇(021)", "family": "metals on semiconductors and insulators", "design": {"substrate": "Zn2V2O7", "film": "HfMo2", "fit": 1}, "method": "One abrupt interface between two stoichiometric slabs in vacuum, at 0 K, with the film strained to the substrate. Indices are on the axes of each space group's standard setting. Each crystal was relaxed beforehand in r²SCAN+rVV10 in VASP. The learned potential PET-MAD ranked its faces and endings, and with D3 chose the arrangement, and but for magnetic metals and some other magnets set the film's thinning and inner displacements and each slab's far face, which DFT holds as they are. r²SCAN+rVV10 in our DFT code (PAW, 480 eV, dipole correction) relaxed up to 6 Å on each side of the interface, and the same atoms of each slab alone, for up to three pairs of endings. The values are those of the pair with the highest work of separation less the cost of its two cuts, which is the potential's less what the bare slabs gain in DFT. Band edges are those of the unstrained bulk crystals in HSE06, plus any spin–orbit shift from r²SCAN in VASP, lined up by the atoms' potentials in each slab's middle, and followed to the interface along any field there.", "check_against_measurements": {"summary": "The barriers were compared with published measurements on 249 pairs, whatever face was measured and with a pair's two barriers related by its measured gap, and were 0.45 eV off for electrons and 0.53 for holes (root mean square), with the largest misses on wide gaps. Their differences between two substrates under one metal beat predicting none, though for electrons only narrowly without the gaps of over 5 eV, but those between two metals on one substrate didn't: they were 0.44 eV off against 0.38, though 70% of those measured at 0.2 eV or more had the right sign. The works were compared with those of 62 pairs, mostly from liquid drops on ceramics or glass and then raised by 28% (the median by which the solid metals' calculated surface energies exceed their liquids' measured surface tensions), and were 0.76 J/m² too high on average, most of all on nitrides, SiC and diamond, and their differences were worse than predicting none (1.04 against 0.54 J/m²). The dipole is unchecked. Where two metals' barriers were calculated to differ by 0.65 eV or more, the measured difference was typically a third of that, so a ranking of metals is the calculation's, and may not hold in real contacts. The 25 electron barriers that were calculated at 0.6 eV or less, with 1.5 eV or more for holes, were 0.5 eV too low on average. About a fifth of the library was added after this comparison: most of its magnets, ordered alloys and semimetals, every crystal of over 24 atoms, and those with Pr, Nd or a noble gas. Eleven electron barriers with those metals, seven of them Cr's, were then 0.77 eV off, or 0.43 without Cr on BN, which was 2.2 eV too low. Three more were stopped unfinished.", "properties": {"electron barrier": {"bar": "missed, with an error in a change of substrate of 0.63 eV, against a bar of 0.40 and 1.31 for predicting no change", "least_change_taken_as_resolved": "0.65 eV"}, "hole barrier": {"bar": "missed, with an error in a change of substrate of 0.80 eV, against a bar of 0.40 and 1.71 for predicting no change", "least_change_taken_as_resolved": "0.8 eV"}}, "failed": {"a barrier's change between two metals on one substrate": "an error of 0.44 eV, against a bar of 0.40 and 0.38 for predicting no change", "work of separation": "an error in a change of 1.04 J/m², against a bar of 0.45 and 0.54 for predicting no change"}}, "known_limit": "Against measurements of liquid metals on crystals with a gap, this method's works of separation did worse than predicting no change. They are those of ideal, clean faces, and can be many times the measured ones, above all on diamond, SiC and nitrides.", "warnings": ["Nothing tests how far the two crystals would react in time, or whether this interface could be grown. Other faces, endings or oxygen contents can give very different values."], "caution": "Some of these results are doubtful; see the notes after them.", "substrate": {"formula": "Zn2V2O7", "space_group": "C2/m", "lattice_lengths_A": [6.448, 8.465, 4.968], "face": "(021)", "cells_in_the_ending": 1, "outer_planes_before_relaxing": "O, O at 1.3 Å, ZnVO at 1.7 Å, O₂ at 2.1 Å", "on_the_relaxed_bare_face": "each element's outermost atom lies at a depth of 0.0 Å for O, 1.5 Å for V and 1.8 Å for Zn", "hse06_gap_eV": 3.45, "r2scan_rvv10_gap_without_spin_orbit_coupling_eV": 2.27, "spin_orbit_coupling_included": true, "bare_ionisation_energy_eV": 8.83, "bare_electron_affinity_eV": 5.37}, "film": {"formula": "HfMo2", "space_group": "Fd-3m", "lattice_lengths_A": [7.535, 7.535, 7.535], "face": "(110)", "cells_in_the_ending": 1, "outer_planes_before_relaxing": "Hf₂Mo₂, Mo₂ at 1.3 Å, Hf₂Mo₂ at 2.7 Å", "on_the_relaxed_bare_face": "each element's outermost atom lies at a depth of 0.0 Å for Mo and 0.1 Å for Hf", "note": "The lattice lengths are the unstrained crystal's, and the bare levels the strained film's.", "bare_work_function_eV": 4.02}, "fit": "2 cells of HfMo₂(110) on 2 of Zn₂V₂O₇(021), with [001] along [11-2], in 82.7 Å² and 192 atoms; the film is strained by +4.5% and −1.4% in the plane and −1.5% along its normal", "values": {"electron_barrier_eV": 0.35, "hole_barrier_eV": 3.1, "work_of_separation_J_per_m2": 3.13, "shortest_distance_across_A": 2.03, "interface_dipole_eV": -1.71}, "standard_errors": {"work_of_separation_J_per_m2": 0.01, "electron_barrier_eV": 0.2, "hole_barrier_eV": 0.2, "interface_dipole_eV": 0.21, "shortest_distance_across_A": 0.02}, "definitions": {"electron_barrier_eV": "The substrate's conduction edge less the Fermi level.", "hole_barrier_eV": "The Fermi level less the substrate's valence edge.", "work_of_separation_J_per_m2": "The energy to part the interface into two relaxed slabs, with the film still strained.", "shortest_distance_across_A": "The shortest distance between an atom of the substrate and one of the film.", "interface_dipole_eV": "How far joining raises the film's levels against the substrate's, from where a common vacuum level puts them.", "standard_errors": "Rough allowances for tied endings, a field in a slab, charge in r²SCAN's bands or a semimetal's gap on the k-mesh. They aren't statistical, and leave out the method's own error."}, "search": ["the learned potential PET-MAD, with D3's dispersion, relaxed 32 placings of 3 pairs of endings, and has a work of separation of 3.00 J/m² for this one", "Zn₂V₂O₇ ends, before relaxing and in one cell of its face, in O, O at 1.3 Å, ZnVO at 1.7 Å, O₂ at 2.1 Å", "HfMo₂ ends, before relaxing and in one cell of its face, in Hf₂Mo₂, Mo₂ at 1.3 Å, Hf₂Mo₂ at 2.7 Å"], "other_endings": ["in the same DFT with HfMo₂ ending in Mo, Hf₂Mo₂ at 1.3 Å, Mo₂ at 2.7 Å (the cut goes through a plane of Mo₂, and leaves it partly filled, with Mo), which ranks 0.06 J/m² behind: electron barrier 0.33 eV, hole barrier 3.13 eV, dipole −1.58 eV and work of separation 3.11 J/m², with a bare work function of 4.12 eV for HfMo₂ and Hf–O nearest across (its joined cell's furthest atom, of V, moved 1.26 Å; less sure, for charge in r²SCAN's own bands, a rearranged joined cell and the start of a reaction or of mixing)", "in the same DFT with HfMo₂ ending in Mo₂, Hf₂Mo₂ at 1.3 Å, Mo₂ at 2.7 Å, which ranks 0.65 J/m² behind: electron barrier 0.36 eV, hole barrier 3.09 eV, dipole −1.85 eV and work of separation 2.52 J/m², with a bare work function of 3.88 eV for HfMo₂ and Mo–O nearest across (its joined cell's furthest atom, of Zn, moved 1.29 Å; less sure, for charge in r²SCAN's own bands, a rearranged joined cell and the start of a reaction or of mixing)", "another pair of endings ties with the first, in this ranking or in the potential's alone, so its values could have come first"], "bonding": "shortest distance across 2.03 Å (Mo–O, the film's atom first); contacts within 1.17 times their covalent radii and 0.7 Å of both atoms' shortest: Mo–O 7.3 per nm² at 2.03–2.36 Å, Hf–O 12.1 per nm² at 2.04–2.76 Å, Mo–Zn 4.8 per nm² at 2.59–2.98 Å", "structure": {"cell_A": [[4.427, 6.414, 0.0], [-8.47, 6.414, 0.0], [0.0, 0.0, 44.8]], "symbols": "O O Zn V O O O V Zn O O O O Zn V O O O V Zn O O O O Zn V O O O V Zn O O O O Zn V O O O V Zn O O O O Zn V O O O V Zn O O O O Zn V O O O V Zn O O O O Zn V O O O V Zn O O O O Zn V O O O V Zn O O O O Zn V O O O V Zn O O O O Zn V O O O V Zn O O O O Zn V O O O V Zn O O O O Zn V O O O V Zn O O Mo Mo Hf Hf Mo Mo Mo Mo Hf Hf Mo Mo Mo Mo Hf Hf Mo Mo Mo Mo Hf Hf Mo Mo Mo Mo Hf Hf Mo Mo Mo Mo Hf Hf Mo Mo Mo Mo Hf Hf Mo Mo Mo Mo Hf Hf Mo Mo Mo Mo Hf Hf Mo Mo Mo Mo Hf Hf Mo Mo", "substrate_atoms": 132, "positions_from_the_learned_potential_A": [[3.03, 5.71, 6.65], [0.9, 4.73, 8.04], [1.15, 2.75, 8.46], [2.86, 5.23, 8.13], [-6.79, 7.35, 8.09], [-1.8, 5.16, 8.69], [-5.51, 9.8, 8.41], [-0.27, 5.83, 8.79], [-4.27, 8.54, 9.01], [-4.04, 6.63, 9.16], [-0.4, 2.64, 9.61], [0.05, 5.94, 10.49], [-4.5, 8.53, 11.07], [-4.51, 6.42, 11.17], [-0.27, 2.53, 11.36], [3.25, 4.93, 11.55], [1.44, 2.94, 11.53], [-2.33, 7.39, 11.93], [-5.39, 9.72, 12.0], [-1.15, 5.78, 12.07], [-0.96, 3.75, 12.4], [-5.63, 6.46, 12.86], [-5.25, 9.47, 13.67], [-1.35, 5.76, 14.14], [-3.22, 10.13, 14.46], [0.94, 6.2, 14.54], [-0.0, 2.15, 14.71], [-3.83, 6.57, 14.86], [0.82, 4.57, 15.0], [-0.13, 0.52, 15.18], [2.02, 3.01, 15.26], [-6.3, 7.38, 15.57], [-4.43, 10.08, 16.04], [-0.0, 0.26, 16.85], [1.87, 2.96, 17.33], [-6.45, 7.33, 17.64], [-4.3, 9.82, 17.72], [1.2, 5.77, 17.89], [-0.6, 3.77, 18.04], [-4.43, 8.19, 18.18], [1.08, 4.14, 18.36], [-3.22, 6.63, 18.44], [-5.09, 11.0, 18.75], [-7.65, 7.28, 19.22], [1.2, 3.89, 20.03], [-3.23, 6.62, 20.67], [3.03, 4.53, 20.78], [-7.55, 7.2, 20.92], [-4.04, 9.56, 21.07], [-5.8, 7.53, 21.15], [-0.93, 5.6, 22.15], [-4.18, 7.89, 21.57], [-0.13, 3.89, 21.44], [0.23, 1.99, 21.96], [1.76, 4.32, 22.4], [-4.17, 7.87, 23.31], [0.13, 3.69, 24.56], [-0.31, 1.81, 24.07], [1.82, 4.64, 24.04], [-7.19, 7.01, 24.36], [3.47, 5.42, 23.9], [-5.87, 9.73, 25.21], [-1.01, 5.22, 24.03], [-5.36, 7.64, 24.94], [0.71, 6.08, 24.6], [-1.44, 5.02, 26.19], [-3.42, 5.71, 6.65], [-5.55, 4.73, 8.04], [-0.87, 9.17, 8.46], [-3.59, 5.23, 8.13], [-0.34, 7.35, 8.09], [-3.82, 11.57, 8.69], [-3.49, 3.38, 8.41], [-6.72, 5.83, 8.79], [-2.25, 2.13, 9.01], [2.41, 6.63, 9.16], [-2.42, 9.06, 9.61], [-6.4, 5.94, 10.49], [-2.48, 2.12, 11.07], [1.94, 6.42, 11.17], [-2.29, 8.94, 11.36], [-3.2, 4.93, 11.55], [-0.58, 9.36, 11.53], [-0.31, 0.97, 11.93], [-3.37, 3.3, 12.0], [-7.6, 5.78, 12.07], [-2.98, 10.16, 12.4], [0.82, 6.46, 12.86], [-3.22, 3.06, 13.67], [-3.38, 12.17, 14.14], [-1.2, 3.71, 14.46], [-5.5, 6.2, 14.54], [-2.02, 8.56, 14.71], [2.62, 6.57, 14.86], [-5.63, 4.57, 15.0], [-2.15, 6.93, 15.18], [-0.0, 9.42, 15.26], [0.15, 7.38, 15.57], [-2.4, 3.66, 16.04], [-2.02, 6.68, 16.85], [-0.15, 9.38, 17.33], [-0.0, 7.33, 17.64], [-2.28, 3.41, 17.72], [-5.25, 5.77, 17.89], [-2.62, 10.19, 18.04], [2.02, 8.19, 18.18], [-5.37, 4.14, 18.36], [3.22, 6.63, 18.44], [-3.07, 4.58, 18.75], [-1.2, 7.28, 19.22], [-0.82, 10.3, 20.03], [3.14, 6.61, 20.58], [-3.39, 4.56, 20.72], [-1.16, 7.06, 20.94], [-1.97, 3.19, 20.91], [0.62, 7.52, 21.11], [-3.12, 12.08, 21.82], [2.23, 7.92, 21.36], [-2.13, 10.32, 21.44], [-1.81, 8.32, 21.92], [-4.56, 4.79, 22.26], [2.43, 7.85, 23.07], [-2.22, 10.36, 23.5], [-2.19, 8.46, 23.92], [-4.31, 4.32, 23.85], [-1.84, 6.81, 24.78], [-2.58, 4.33, 23.91], [-0.15, 9.09, 24.57], [-3.28, 11.78, 23.76], [1.47, 7.93, 24.68], [-4.66, 5.61, 25.09], [-3.18, 11.16, 25.6], [-1.62, 4.01, 38.15], [2.68, 5.58, 38.15], [0.02, 6.4, 37.0], [1.04, 3.2, 37.0], [-1.68, 1.59, 37.09], [-3.8, 3.19, 37.09], [2.67, 5.58, 35.76], [-1.62, 4.02, 35.76], [-0.08, 1.59, 34.45], [1.13, 8.02, 34.45], [-1.59, 6.4, 34.42], [0.53, 4.8, 34.43], [-1.64, 4.0, 33.14], [2.69, 5.6, 33.14], [0.02, 6.4, 31.83], [1.03, 3.2, 31.83], [-1.69, 1.59, 31.83], [-3.8, 3.2, 31.83], [2.68, 5.59, 30.53], [-1.63, 4.0, 30.53], [-0.03, 1.59, 29.27], [1.08, 7.99, 29.29], [-1.62, 6.38, 29.22], [0.5, 4.77, 29.16], [-1.7, 3.91, 27.82], [2.68, 5.65, 27.94], [0.03, 6.43, 26.63], [0.98, 3.14, 26.56], [-1.62, 1.55, 26.9], [0.41, 9.43, 26.64], [-5.85, 7.22, 38.15], [-1.56, 8.78, 38.15], [-4.22, 9.61, 37.0], [-3.2, 6.41, 37.0], [-5.92, 4.8, 37.09], [-8.04, 6.4, 37.09], [-1.56, 8.78, 35.76], [-5.85, 7.23, 35.76], [-4.32, 4.79, 34.45], [-3.1, 11.22, 34.45], [-5.82, 9.61, 34.42], [-3.71, 8.01, 34.43], [-5.88, 7.21, 33.14], [-1.54, 8.81, 33.14], [-4.21, 9.61, 31.83], [-3.21, 6.41, 31.83], [-5.92, 4.8, 31.83], [-8.04, 6.4, 31.83], [-1.58, 8.8, 30.54], [-5.85, 7.22, 30.52], [-4.27, 4.78, 29.21], [-3.1, 11.25, 29.24], [-5.83, 9.62, 29.16], [-3.71, 7.99, 29.17], [-5.89, 7.16, 27.84], [-1.56, 8.79, 27.9], [-4.26, 9.76, 26.64], [-3.14, 6.34, 26.45], [-5.85, 4.8, 26.72], [-8.0, 6.62, 26.52]], "relaxed_positions_A": [[3.03, 5.71, 6.65], [0.9, 4.73, 8.04], [1.15, 2.75, 8.46], [2.86, 5.23, 8.13], [-6.79, 7.35, 8.09], [-1.8, 5.16, 8.69], [-5.51, 9.8, 8.41], [-0.27, 5.83, 8.79], [-4.27, 8.54, 9.01], [-4.04, 6.63, 9.16], [-0.4, 2.64, 9.61], [0.05, 5.94, 10.49], [-4.5, 8.53, 11.07], [-4.51, 6.42, 11.17], [-0.27, 2.53, 11.36], [3.25, 4.93, 11.55], [1.44, 2.94, 11.53], [-2.33, 7.39, 11.93], [-5.39, 9.72, 12.0], [-1.15, 5.78, 12.07], [-0.96, 3.75, 12.4], [-5.63, 6.46, 12.86], [-5.25, 9.47, 13.67], [-1.35, 5.76, 14.14], [-3.22, 10.13, 14.46], [0.94, 6.2, 14.54], [-0.0, 2.15, 14.71], [-3.83, 6.57, 14.86], [0.82, 4.57, 15.0], [-0.13, 0.52, 15.18], [2.02, 3.01, 15.26], [-6.3, 7.38, 15.57], [-4.43, 10.08, 16.04], [-0.0, 0.26, 16.85], [1.87, 2.96, 17.33], [-6.45, 7.33, 17.64], [-4.3, 9.82, 17.72], [1.2, 5.77, 17.89], [-0.6, 3.77, 18.04], [-4.43, 8.19, 18.18], [1.08, 4.14, 18.36], [-3.22, 6.63, 18.44], [-5.09, 11.0, 18.75], [-7.65, 7.28, 19.22], [1.2, 3.89, 20.03], [-3.22, 6.65, 20.67], [3.04, 4.54, 20.82], [-7.61, 7.21, 20.93], [-4.0, 9.58, 21.07], [-5.81, 7.56, 21.11], [-0.89, 5.65, 22.21], [-4.21, 7.91, 21.56], [-0.08, 3.91, 21.5], [0.21, 1.99, 21.99], [1.77, 4.35, 22.4], [-4.19, 7.88, 23.28], [0.1, 3.78, 24.51], [-0.39, 1.84, 24.19], [1.85, 4.77, 24.05], [-7.15, 7.02, 24.37], [3.46, 5.55, 23.9], [-5.9, 9.89, 25.24], [-1.04, 5.26, 24.05], [-5.33, 7.65, 24.99], [0.72, 6.13, 24.69], [-1.47, 5.09, 26.21], [-3.42, 5.71, 6.65], [-5.55, 4.73, 8.04], [-0.87, 9.17, 8.46], [-3.59, 5.23, 8.13], [-0.34, 7.35, 8.09], [-3.82, 11.57, 8.69], [-3.49, 3.38, 8.41], [-6.72, 5.83, 8.79], [-2.25, 2.13, 9.01], [2.41, 6.63, 9.16], [-2.42, 9.06, 9.61], [-6.4, 5.94, 10.49], [-2.48, 2.12, 11.07], [1.94, 6.42, 11.17], [-2.29, 8.94, 11.36], [-3.2, 4.93, 11.55], [-0.58, 9.36, 11.53], [-0.31, 0.97, 11.93], [-3.37, 3.3, 12.0], [-7.6, 5.78, 12.07], [-2.98, 10.16, 12.4], [0.82, 6.46, 12.86], [-3.22, 3.06, 13.67], [-3.38, 12.17, 14.14], [-1.2, 3.71, 14.46], [-5.5, 6.2, 14.54], [-2.02, 8.56, 14.71], [2.62, 6.57, 14.86], [-5.63, 4.57, 15.0], [-2.15, 6.93, 15.18], [0.0, 9.42, 15.26], [0.15, 7.38, 15.57], [-2.4, 3.66, 16.04], [-2.02, 6.68, 16.85], [-0.15, 9.38, 17.33], [0.0, 7.33, 17.64], [-2.28, 3.41, 17.72], [-5.25, 5.77, 17.89], [-2.62, 10.19, 18.04], [2.02, 8.19, 18.18], [-5.37, 4.14, 18.36], [3.22, 6.63, 18.44], [-3.07, 4.58, 18.75], [-1.2, 7.28, 19.22], [-0.82, 10.3, 20.03], [3.16, 6.63, 20.57], [-3.38, 4.58, 20.75], [-1.18, 7.08, 20.96], [-1.93, 3.25, 20.92], [0.64, 7.59, 21.02], [-3.11, 12.1, 21.86], [2.24, 7.96, 21.32], [-2.1, 10.33, 21.48], [-1.77, 8.33, 21.96], [-4.59, 4.78, 22.25], [2.37, 7.87, 23.02], [-2.22, 10.38, 23.55], [-2.23, 8.5, 23.98], [-4.31, 4.3, 23.86], [-1.91, 6.82, 24.76], [-2.59, 4.32, 23.89], [-0.15, 9.07, 24.55], [-3.27, 11.83, 23.75], [1.51, 7.97, 24.69], [-4.59, 5.53, 25.17], [-3.27, 11.17, 25.6], [-1.63, 4.08, 38.19], [2.67, 5.65, 38.2], [0.01, 6.47, 37.04], [1.03, 3.28, 37.04], [-1.69, 1.66, 37.13], [-3.81, 3.26, 37.13], [2.67, 5.65, 35.8], [-1.63, 4.1, 35.8], [-0.09, 1.66, 34.5], [1.13, 8.09, 34.5], [-1.6, 6.47, 34.46], [0.52, 4.87, 34.47], [-1.65, 4.07, 33.18], [2.68, 5.67, 33.18], [0.01, 6.47, 31.87], [1.02, 3.27, 31.87], [-1.7, 1.66, 31.87], [-3.81, 3.27, 31.87], [2.68, 5.67, 30.56], [-1.65, 4.05, 30.53], [-0.04, 1.65, 29.29], [1.08, 8.06, 29.29], [-1.64, 6.43, 29.25], [0.49, 4.83, 29.21], [-1.71, 3.9, 27.83], [2.68, 5.69, 27.99], [0.03, 6.44, 26.7], [0.99, 3.19, 26.58], [-1.59, 1.61, 26.9], [0.39, 9.47, 26.62], [-5.86, 7.29, 38.19], [-1.57, 8.86, 38.2], [-4.23, 9.68, 37.04], [-3.2, 6.48, 37.04], [-5.93, 4.87, 37.13], [-8.04, 6.47, 37.13], [-1.57, 8.85, 35.8], [-5.86, 7.3, 35.8], [-4.32, 4.87, 34.5], [-3.11, 11.3, 34.5], [-5.83, 9.68, 34.46], [-3.72, 8.08, 34.47], [-5.88, 7.28, 33.18], [-1.55, 8.88, 33.18], [-4.22, 9.68, 31.87], [-3.22, 6.48, 31.87], [-5.93, 4.87, 31.87], [-8.05, 6.48, 31.87], [-1.58, 8.88, 30.56], [-5.86, 7.26, 30.54], [-4.3, 4.85, 29.2], [-3.1, 11.31, 29.25], [-5.84, 9.66, 29.19], [-3.71, 8.06, 29.22], [-5.9, 7.24, 27.85], [-1.55, 8.86, 27.91], [-4.28, 9.75, 26.66], [-3.14, 6.41, 26.49], [-5.92, 4.82, 26.72], [-7.98, 6.64, 26.55]], "largest_force_eV_per_A": 0.066}, "notes_on_the_results": {"warnings": ["The Fermi level has reached r²SCAN's own conduction band, whose carriers hold it back, so the barriers are less sure. The edges are read just behind the relaxed atoms.", "The joined cell has rearranged, moving an atom of O in Zn₂V₂O₇ by 1.2 Å, and another search could end elsewhere.", "The crystals have begun to react or mix, and the values include that. These atoms have lost at least half of their shortest bonds to their own crystal, and are bonded to the other: 1 O of Zn₂V₂O₇ (from V to Mo)."]}, "run_times": ["structure search with the learned potential PET-MAD and D3 (192 atoms): 603 s on 16 vCPUs (Intel Xeon).", "r²SCAN+rVV10 potentials and edges of a bulk crystal in our DFT code (11 atoms): 6 s on 16 vCPUs (AMD EPYC).", "HSE06 band edges of a bulk crystal in our DFT code (11 atoms): 8 s on 16 vCPUs (AMD EPYC).", "r²SCAN+rVV10 relaxation of a slab in our DFT code, 7 runs (60 to 192 atoms): 131 to 1,838 s each on 16 vCPUs (AMD EPYC).", "r²SCAN+rVV10 single point of a slab in our DFT code, 3 runs (192 atoms): 241 to 420 s each on 60 vCPUs (AMD EPYC, Intel Xeon).", "r²SCAN+rVV10 single point of a slab in our DFT code, 4 runs (60 to 132 atoms): 127 to 155 s each on 16 vCPUs (AMD EPYC)."]}